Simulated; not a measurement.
{"material": "Pm-3m MgAu(110) on Amm2 KNbO₃(010)", "family": "metals on semiconductors and insulators", "design": {"substrate": "KNbO3", "film": "MgAu", "fit": 1}, "method": "One abrupt interface between two stoichiometric slabs in vacuum, at 0 K, with the film strained to the substrate. Indices are on the axes of each space group's standard setting. Each crystal was relaxed beforehand in r²SCAN+rVV10 in VASP. The learned potential PET-MAD ranked its faces and endings, and with D3 chose the arrangement, and but for magnetic metals and some other magnets set the film's thinning and inner displacements and each slab's far face, which DFT holds as they are. r²SCAN+rVV10 in our DFT code (PAW, 480 eV, dipole correction) relaxed up to 6 Å on each side of the interface, and the same atoms of each slab alone, for up to three pairs of endings. The values are those of the pair with the highest work of separation less the cost of its two cuts, which is the potential's less what the bare slabs gain in DFT. Band edges are those of the unstrained bulk crystals in HSE06, plus any spin–orbit shift from r²SCAN in VASP, lined up by the atoms' potentials in each slab's middle, and followed to the interface along any field there.", "check_against_measurements": {"summary": "The barriers were compared with published measurements on 249 pairs, whatever face was measured and with a pair's two barriers related by its measured gap, and were 0.45 eV off for electrons and 0.53 for holes (root mean square), with the largest misses on wide gaps. Their differences between two substrates under one metal beat predicting none, though for electrons only narrowly without the gaps of over 5 eV, but those between two metals on one substrate didn't: they were 0.44 eV off against 0.38, though 70% of those measured at 0.2 eV or more had the right sign. The works were compared with those of 62 pairs, mostly from liquid drops on ceramics or glass and then raised by 28% (the median by which the solid metals' calculated surface energies exceed their liquids' measured surface tensions), and were 0.76 J/m² too high on average, most of all on nitrides, SiC and diamond, and their differences were worse than predicting none (1.04 against 0.54 J/m²). The dipole is unchecked. Where two metals' barriers were calculated to differ by 0.65 eV or more, the measured difference was typically a third of that, so a ranking of metals is the calculation's, and may not hold in real contacts. The 25 electron barriers that were calculated at 0.6 eV or less, with 1.5 eV or more for holes, were 0.5 eV too low on average. About a fifth of the library was added after this comparison: most of its magnets, ordered alloys and semimetals, every crystal of over 24 atoms, and those with Pr, Nd or a noble gas. Eleven electron barriers with those metals, seven of them Cr's, were then 0.77 eV off, or 0.43 without Cr on BN, which was 2.2 eV too low. Three more were stopped unfinished.", "properties": {"electron barrier": {"bar": "missed, with an error in a change of substrate of 0.63 eV, against a bar of 0.40 and 1.31 for predicting no change", "least_change_taken_as_resolved": "0.65 eV"}, "hole barrier": {"bar": "missed, with an error in a change of substrate of 0.80 eV, against a bar of 0.40 and 1.71 for predicting no change", "least_change_taken_as_resolved": "0.8 eV"}}, "failed": {"a barrier's change between two metals on one substrate": "an error of 0.44 eV, against a bar of 0.40 and 0.38 for predicting no change", "work of separation": "an error in a change of 1.04 J/m², against a bar of 0.45 and 0.54 for predicting no change"}}, "known_limit": "Against measurements of liquid metals on crystals with a gap, this method's works of separation did worse than predicting no change. They are those of ideal, clean faces, and can be many times the measured ones, above all on diamond, SiC and nitrides.", "warnings": ["Nothing tests how far the two crystals would react in time, or whether this interface could be grown. Other faces, endings or oxygen contents can give very different values."], "caution": "Some of these results are doubtful; see the notes after them.", "substrate": {"formula": "KNbO3", "space_group": "Amm2", "lattice_lengths_A": [3.965, 5.683, 5.701], "face": "(010)", "cells_in_the_ending": 1, "outer_planes_before_relaxing": "O, KNbO at 1.4 Å, O₂ at 2.8 Å (the cut goes through a plane of O₂, and leaves it partly filled, with O)", "on_the_relaxed_bare_face": "each element's outermost atom lies at a depth of 0.0 Å for O, 0.9 Å for K and 1.4 Å for Nb", "hse06_gap_eV": 3.29, "r2scan_rvv10_gap_without_spin_orbit_coupling_eV": 2.38, "spin_orbit_coupling_included": true, "bare_ionisation_energy_eV": 7.58, "bare_electron_affinity_eV": 4.29}, "film": {"formula": "MgAu", "space_group": "Pm-3m", "lattice_lengths_A": [3.253, 3.253, 3.253], "face": "(110)", "cells_in_the_ending": 1, "outer_planes_before_relaxing": "MgAu, MgAu at 2.3 Å", "on_the_relaxed_bare_face": "each element's outermost atom lies at a depth of 0.0 Å for Mg and 0.2 Å for Au", "note": "The lattice lengths are the unstrained crystal's, and the bare levels the strained film's.", "bare_work_function_eV": 4.15}, "fit": "3 cells of MgAu(110) on 2 of KNbO₃(010), with [1-11] along [001], in 45.2 Å² and 100 atoms; the film is strained by +1.2% and −0.5% in the plane and +0.0% along its normal", "values": {"electron_barrier_eV": -0.25, "hole_barrier_eV": 3.54, "work_of_separation_J_per_m2": 1.34, "shortest_distance_across_A": 1.94, "interface_dipole_eV": 0.1}, "standard_errors": {"electron_barrier_eV": 0.25, "hole_barrier_eV": 0.25, "interface_dipole_eV": 0.25}, "definitions": {"electron_barrier_eV": "The substrate's conduction edge less the Fermi level.", "hole_barrier_eV": "The Fermi level less the substrate's valence edge.", "work_of_separation_J_per_m2": "The energy to part the interface into two relaxed slabs, with the film still strained.", "shortest_distance_across_A": "The shortest distance between an atom of the substrate and one of the film.", "interface_dipole_eV": "How far joining raises the film's levels against the substrate's, from where a common vacuum level puts them.", "standard_errors": "Rough allowances for tied endings, a field in a slab, charge in r²SCAN's bands or a semimetal's gap on the k-mesh. They aren't statistical, and leave out the method's own error."}, "search": ["the learned potential PET-MAD, with D3's dispersion, relaxed 32 placings, and has a work of separation of 1.54 J/m² for this one", "KNbO₃ ends, before relaxing and in one cell of its face, in O, KNbO at 1.4 Å, O₂ at 2.8 Å (the cut goes through a plane of O₂, and leaves it partly filled, with O)", "MgAu ends, before relaxing and in one cell of its face, in MgAu, MgAu at 2.3 Å"], "other_endings": [], "bonding": "shortest distance across 1.94 Å (Mg–O, the film's atom first); contacts within 1.17 times their covalent radii and 0.7 Å of both atoms' shortest: Mg–O 11.1 per nm² at 1.94–2.11 Å, Au–K 4.4 per nm² at 3.45–3.48 Å", "structure": {"cell_A": [[0.0, 5.701, 0.0], [-7.931, 0.0, 0.0], [0.0, 0.0, 44.8]], "symbols": "O K Nb O O O K Nb O O O K Nb O O O K Nb O O O K Nb O O O K Nb O O O K Nb O O O K Nb O O O K Nb O O O K Nb O O O K Nb O O O K Nb O O O K Nb O O O K Nb O O Mg Au Mg Au Mg Au Mg Au Mg Au Mg Au Mg Au Mg Au Mg Au Mg Au Mg Au Mg Au Mg Au Mg Au Mg Au", "substrate_atoms": 70, "positions_from_the_learned_potential_A": [[-1.98, 1.57, 6.98], [-3.96, 0.03, 7.95], [-1.98, 2.7, 8.34], [-3.97, 3.1, 8.24], [-1.98, 1.57, 9.77], [-1.98, 4.51, 9.57], [-3.96, 2.86, 11.13], [-1.97, 5.6, 11.09], [-3.97, 0.09, 11.11], [-1.98, 4.35, 12.5], [-1.98, 1.5, 12.53], [-3.97, 5.68, 13.93], [-1.98, 2.76, 13.93], [-3.97, 2.94, 13.93], [-1.98, 1.5, 15.34], [-1.98, 4.35, 15.37], [-3.97, 2.83, 16.78], [-1.98, 5.61, 16.78], [-3.97, 0.09, 16.78], [-1.98, 4.35, 18.18], [-1.98, 1.5, 18.21], [-3.97, 5.68, 19.62], [-1.98, 2.76, 19.62], [-3.97, 2.94, 19.62], [-1.98, 1.43, 21.08], [-1.99, 4.28, 21.15], [-3.96, 2.87, 22.42], [-1.98, 5.66, 22.41], [-3.97, 0.07, 22.55], [-2.01, 4.42, 24.07], [-1.95, 1.51, 23.93], [-3.94, 0.07, 25.47], [-2.02, 2.84, 25.17], [-3.96, 2.93, 25.34], [-1.73, 1.85, 26.84], [-5.95, 1.57, 6.98], [-7.93, 0.03, 7.95], [-5.95, 2.7, 8.34], [-0.0, 3.1, 8.24], [-5.95, 1.57, 9.77], [-5.95, 4.51, 9.57], [-7.93, 2.86, 11.13], [-5.93, 5.6, 11.09], [-0.0, 0.09, 11.11], [-5.95, 4.35, 12.5], [-5.95, 1.5, 12.53], [0.0, 5.68, 13.93], [-5.95, 2.76, 13.93], [0.0, 2.94, 13.93], [-5.95, 1.5, 15.34], [-5.95, 4.35, 15.37], [0.0, 2.83, 16.78], [-5.95, 5.61, 16.78], [0.0, 0.09, 16.78], [-5.95, 4.35, 18.18], [-5.95, 1.5, 18.21], [0.0, 5.68, 19.62], [-5.95, 2.76, 19.62], [0.0, 2.94, 19.62], [-5.95, 1.45, 21.09], [-5.94, 4.3, 21.15], [-0.0, 2.87, 22.43], [-5.95, 5.68, 22.41], [-7.93, 0.03, 22.55], [-5.91, 4.44, 24.07], [-5.99, 1.46, 24.03], [-0.02, 0.08, 25.44], [-5.94, 2.9, 25.16], [-0.01, 3.11, 25.38], [-6.07, 2.51, 27.04], [-7.68, 5.13, 37.82], [-7.68, 2.27, 37.67], [-6.35, 1.33, 35.47], [-1.07, 0.38, 35.47], [-7.67, 5.13, 33.18], [-7.67, 2.28, 33.18], [-6.39, 1.21, 30.84], [-1.15, 0.63, 30.98], [-0.05, 2.81, 27.49], [-7.73, 5.16, 28.81], [-2.39, 1.33, 37.82], [-2.39, 4.17, 37.67], [-1.07, 3.23, 35.47], [-3.71, 2.28, 35.47], [-2.39, 1.33, 33.18], [-2.39, 4.18, 33.18], [-1.04, 3.37, 30.8], [-3.7, 2.26, 30.77], [-2.4, 1.18, 28.55], [-2.47, 4.19, 28.57], [-5.03, 3.23, 37.82], [-5.03, 0.37, 37.67], [-3.71, 5.13, 35.47], [-6.36, 4.18, 35.47], [-5.03, 3.23, 33.18], [-5.03, 0.38, 33.18], [-3.69, 5.1, 30.92], [-6.27, 3.96, 30.96], [-5.05, 3.19, 28.55], [-4.98, 0.2, 28.74]], "relaxed_positions_A": [[-1.98, 1.57, 6.98], [-3.96, 0.03, 7.95], [-1.98, 2.7, 8.34], [-3.97, 3.1, 8.24], [-1.98, 1.57, 9.77], [-1.98, 4.51, 9.57], [-3.96, 2.86, 11.13], [-1.97, 5.6, 11.09], [-3.97, 0.09, 11.11], [-1.98, 4.35, 12.5], [-1.98, 1.5, 12.53], [-3.97, 5.68, 13.93], [-1.98, 2.76, 13.93], [-3.97, 2.94, 13.93], [-1.98, 1.5, 15.34], [-1.98, 4.35, 15.37], [-3.97, 2.83, 16.78], [-1.98, 5.61, 16.78], [-3.97, 0.09, 16.78], [-1.98, 4.35, 18.18], [-1.98, 1.5, 18.21], [-3.97, 5.68, 19.62], [-1.98, 2.76, 19.62], [-3.97, 2.94, 19.62], [-1.98, 1.45, 21.06], [-1.99, 4.3, 21.13], [-3.96, 2.87, 22.4], [-1.99, 5.67, 22.41], [-3.97, 0.11, 22.55], [-2.02, 4.46, 24.06], [-1.97, 1.56, 23.9], [-3.94, 0.11, 25.44], [-2.03, 2.87, 25.17], [-3.96, 2.96, 25.39], [-1.72, 1.86, 26.82], [-5.95, 1.57, 6.98], [-7.93, 0.03, 7.95], [-5.95, 2.7, 8.34], [-0.0, 3.1, 8.24], [-5.95, 1.57, 9.77], [-5.95, 4.51, 9.57], [-7.93, 2.86, 11.13], [-5.93, 5.6, 11.09], [-0.0, 0.09, 11.11], [-5.95, 4.35, 12.5], [-5.95, 1.5, 12.53], [0.0, 5.68, 13.93], [-5.95, 2.76, 13.93], [0.0, 2.94, 13.93], [-5.95, 1.5, 15.34], [-5.95, 4.35, 15.37], [0.0, 2.83, 16.78], [-5.95, 5.61, 16.78], [0.0, 0.09, 16.78], [-5.95, 4.35, 18.18], [-5.95, 1.5, 18.21], [0.0, 5.68, 19.62], [-5.95, 2.76, 19.62], [0.0, 2.94, 19.62], [-5.96, 1.47, 21.09], [-5.94, 4.32, 21.14], [-0.01, 2.87, 22.42], [-5.95, 5.69, 22.41], [-7.94, 0.06, 22.55], [-5.9, 4.48, 24.07], [-5.99, 1.51, 24.0], [-0.03, 0.12, 25.38], [-5.94, 2.93, 25.16], [-0.02, 3.15, 25.38], [-6.08, 2.5, 27.03], [-7.68, 5.09, 37.83], [-7.68, 2.24, 37.68], [-6.35, 1.3, 35.49], [-1.07, 0.35, 35.49], [-7.67, 5.1, 33.2], [-7.67, 2.25, 33.2], [-6.38, 1.21, 30.84], [-1.12, 0.6, 30.99], [-0.06, 2.84, 27.47], [-7.7, 5.18, 28.79], [-2.39, 1.29, 37.83], [-2.39, 4.14, 37.68], [-1.07, 3.2, 35.49], [-3.71, 2.25, 35.49], [-2.39, 1.3, 33.2], [-2.39, 4.15, 33.2], [-1.01, 3.34, 30.8], [-3.68, 2.23, 30.76], [-2.34, 1.15, 28.53], [-2.45, 4.19, 28.59], [-5.03, 3.19, 37.83], [-5.03, 0.34, 37.68], [-3.71, 5.1, 35.49], [-6.36, 4.15, 35.49], [-5.03, 3.2, 33.2], [-5.03, 0.35, 33.2], [-3.65, 5.08, 30.95], [-6.24, 3.96, 30.94], [-5.02, 3.13, 28.52], [-4.95, 0.13, 28.75]], "largest_force_eV_per_A": 0.019}, "notes_on_the_results": {"warnings": ["KNbO₃'s bare levels, and so the dipole, are those of its partly filled plane, and may be far from a real surface's. So may the line-up, where the crystals hardly bond.", "The Fermi level has reached r²SCAN's own conduction band, whose carriers hold it back, so the barriers are less sure. The edges are read just behind the relaxed atoms.", "A negative barrier's size isn't reliable, since the edges were corrected after the charge had settled, and the k-mesh misses the band's extremum. It means that there is little or no barrier, and that the other is about the gap.", "The joined cell has rearranged, moving an atom of Au in MgAu by 2.8 Å, and another search could end elsewhere.", "The crystals have begun to react or mix, and the values include that. These atoms have lost at least half of their shortest bonds to their own crystal, and are bonded to the other: 1 Mg of MgAu (from Au to O)."]}, "run_times": ["structure search with the learned potential PET-MAD and D3 (100 atoms): 257 s on 16 vCPUs (AMD EPYC).", "r²SCAN+rVV10 potentials and edges of a bulk crystal in our DFT code (5 atoms): 8 s on 16 vCPUs (Intel Xeon).", "HSE06 band edges of a bulk crystal in our DFT code (5 atoms): 6 s on 16 vCPUs (AMD EPYC).", "r²SCAN+rVV10 relaxation of a slab in our DFT code, 3 runs (30 to 100 atoms): 32 to 712 s each on 16 vCPUs (Intel Xeon).", "r²SCAN+rVV10 single point of a slab in our DFT code, 3 runs (30 to 100 atoms): 27 to 377 s each on 16 vCPUs (Intel Xeon)."]}